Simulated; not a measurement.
{"material": "I4/mcm Ta₅Si₃(101) on Pna2₁ ZnGeN₂(010)", "family": "metals on semiconductors and insulators", "design": {"substrate": "ZnGeN2", "film": "Ta5Si3", "fit": 1}, "method": "One abrupt interface between two stoichiometric slabs in vacuum, at 0 K, with the film strained to the substrate. Indices are on the axes of each space group's standard setting. Each crystal was relaxed beforehand in r²SCAN+rVV10 in VASP. The learned potential PET-MAD ranked its faces and endings, and with D3 chose the arrangement, and but for magnetic metals and some other magnets set the film's thinning and inner displacements and each slab's far face, which DFT holds as they are. r²SCAN+rVV10 in our DFT code (PAW, 480 eV, dipole correction) relaxed up to 6 Å on each side of the interface, and the same atoms of each slab alone, for up to three pairs of endings. The values are those of the pair with the highest work of separation less the cost of its two cuts, which is the potential's less what the bare slabs gain in DFT. Band edges are those of the unstrained bulk crystals in HSE06, plus any spin–orbit shift from r²SCAN in VASP, lined up by the atoms' potentials in each slab's middle, and followed to the interface along any field there.", "check_against_measurements": {"summary": "The barriers were compared with published measurements on 249 pairs, whatever face was measured and with a pair's two barriers related by its measured gap, and were 0.45 eV off for electrons and 0.53 for holes (root mean square), with the largest misses on wide gaps. Their differences between two substrates under one metal beat predicting none, though for electrons only narrowly without the gaps of over 5 eV, but those between two metals on one substrate didn't: they were 0.44 eV off against 0.38, though 70% of those measured at 0.2 eV or more had the right sign. The works were compared with those of 62 pairs, mostly from liquid drops on ceramics or glass and then raised by 28% (the median by which the solid metals' calculated surface energies exceed their liquids' measured surface tensions), and were 0.76 J/m² too high on average, most of all on nitrides, SiC and diamond, and their differences were worse than predicting none (1.04 against 0.54 J/m²). The dipole is unchecked. Where two metals' barriers were calculated to differ by 0.65 eV or more, the measured difference was typically a third of that, so a ranking of metals is the calculation's, and may not hold in real contacts. The 25 electron barriers that were calculated at 0.6 eV or less, with 1.5 eV or more for holes, were 0.5 eV too low on average. About a fifth of the library was added after this comparison: most of its magnets, ordered alloys and semimetals, every crystal of over 24 atoms, and those with Pr, Nd or a noble gas. Eleven electron barriers with those metals, seven of them Cr's, were then 0.77 eV off, or 0.43 without Cr on BN, which was 2.2 eV too low. Three more were stopped unfinished.", "properties": {"electron barrier": {"bar": "missed, with an error in a change of substrate of 0.63 eV, against a bar of 0.40 and 1.31 for predicting no change", "least_change_taken_as_resolved": "0.65 eV"}, "hole barrier": {"bar": "missed, with an error in a change of substrate of 0.80 eV, against a bar of 0.40 and 1.71 for predicting no change", "least_change_taken_as_resolved": "0.8 eV"}}, "failed": {"a barrier's change between two metals on one substrate": "an error of 0.44 eV, against a bar of 0.40 and 0.38 for predicting no change", "work of separation": "an error in a change of 1.04 J/m², against a bar of 0.45 and 0.54 for predicting no change"}}, "known_limit": "Against measurements of liquid metals on crystals with a gap, this method's works of separation did worse than predicting no change. They are those of ideal, clean faces, and can be many times the measured ones, above all on diamond, SiC and nitrides.", "warnings": ["Nothing tests how far the two crystals would react in time, or whether this interface could be grown. Other faces, endings or oxygen contents can give very different values."], "substrate": {"formula": "ZnGeN2", "space_group": "Pna2_1", "lattice_lengths_A": [5.439, 6.42, 5.182], "face": "(010)", "cells_in_the_ending": 1, "outer_planes_before_relaxing": "ZnGeN₂, ZnGeN₂ at 1.7 Å", "on_the_relaxed_bare_face": "each element's outermost atom lies at a depth of 0.0 Å for N, 0.3 Å for Zn and 0.4 Å for Ge", "hse06_gap_eV": 3.26, "r2scan_rvv10_gap_without_spin_orbit_coupling_eV": 2.27, "spin_orbit_coupling_included": true, "bare_ionisation_energy_eV": 6.96, "bare_electron_affinity_eV": 3.7}, "film": {"formula": "Ta5Si3", "space_group": "I4/mcm", "lattice_lengths_A": [9.935, 9.935, 5.081], "face": "(101)", "cells_in_the_ending": 1, "outer_planes_before_relaxing": "Ta, TaSi at 0.5 Å, Ta₂Si at 0.8 Å, Si at 1.2 Å", "on_the_relaxed_bare_face": "each element's outermost atom lies at a depth of 0.0 Å for Ta and 0.2 Å for Si", "note": "The lattice lengths are the unstrained crystal's, and the bare levels the strained film's.", "bare_work_function_eV": 4.25}, "fit": "1 cell of Ta₅Si₃(101) on 2 of ZnGeN₂(010), with [11-1] along [101], in 56.4 Å² and 144 atoms; the film is strained by +4.3% and −2.5% in the plane and −0.1% along its normal", "values": {"electron_barrier_eV": 0.93, "hole_barrier_eV": 2.34, "work_of_separation_J_per_m2": 2.98, "shortest_distance_across_A": 2.04, "interface_dipole_eV": -0.38}, "standard_errors": {"work_of_separation_J_per_m2": 0.1, "electron_barrier_eV": 0.07, "hole_barrier_eV": 0.07, "interface_dipole_eV": 0.07, "shortest_distance_across_A": 0.06}, "definitions": {"electron_barrier_eV": "The substrate's conduction edge less the Fermi level.", "hole_barrier_eV": "The Fermi level less the substrate's valence edge.", "work_of_separation_J_per_m2": "The energy to part the interface into two relaxed slabs, with the film still strained.", "shortest_distance_across_A": "The shortest distance between an atom of the substrate and one of the film.", "interface_dipole_eV": "How far joining raises the film's levels against the substrate's, from where a common vacuum level puts them.", "standard_errors": "Rough allowances for tied endings, a field in a slab, charge in r²SCAN's bands or a semimetal's gap on the k-mesh. They aren't statistical, and leave out the method's own error."}, "search": ["the learned potential PET-MAD, with D3's dispersion, relaxed 120 placings of 6 pairs of endings, and has a work of separation of 3.26 J/m² for this one", "ZnGeN₂ ends, before relaxing and in one cell of its face, in ZnGeN₂, ZnGeN₂ at 1.7 Å", "Ta₅Si₃ ends, before relaxing and in one cell of its face, in Ta, TaSi at 0.5 Å, Ta₂Si at 0.8 Å, Si at 1.2 Å"], "other_endings": ["in the same DFT with ZnGeN₂ ending in another arrangement of the same planes and Ta₅Si₃ ending in Ta, Ta at 0.7 Å, TaSi at 1.2 Å, Ta₂Si at 1.5 Å, which ranks 0.03 J/m² behind: electron barrier 0.79 eV, hole barrier 2.47 eV, dipole −0.52 eV and work of separation 3.18 J/m², with a bare ionisation energy of 6.92 eV for ZnGeN₂, a bare work function of 3.93 eV for Ta₅Si₃ and Si–N nearest across (its joined cell's furthest atom, of Ta, moved 0.50 Å)", "in the same DFT with ZnGeN₂ ending in another arrangement of the same planes, which ranks 0.13 J/m² behind: electron barrier 0.93 eV, hole barrier 2.34 eV, dipole −0.34 eV and work of separation 2.90 J/m², with a bare ionisation energy of 6.92 eV for ZnGeN₂ and Ta–N nearest across (its joined cell's furthest atom, of Si, moved 0.33 Å)", "another pair of endings ties with the first, in this ranking or in the potential's alone, so its values could have come first"], "bonding": "shortest distance across 2.04 Å (Ta–N, the film's atom first); contacts within 1.17 times their covalent radii and 0.7 Å of both atoms' shortest: Ta–N 7.1 per nm² at 2.04–2.49 Å, Ta–Ge 3.5 per nm² at 2.53–2.66 Å, Si–Ge 1.8 per nm² at 2.66 Å, Si–Zn 3.5 per nm² at 2.66–2.71 Å, Ta–Zn 3.5 per nm² at 3.07–3.31 Å", "structure": {"cell_A": [[5.182, 5.439, 0.0], [-5.182, 5.439, 0.0], [0.0, 0.0, 44.8]], "symbols": "N Ge Zn N N Zn Ge N N Ge Zn N N Zn Ge N N Ge Zn N N Zn Ge N N Ge Zn N N Zn Ge N N Ge Zn N N Zn Ge N N Ge Zn N N Zn Ge N N Ge Zn N N Zn Ge N N Ge Zn N N Zn Ge N N Ge Zn N N Zn Ge N N Ge Zn N N Zn Ge N N Ge Zn N N Zn Ge N N Ge Zn N N Zn Ge N Ta Si Ta Ta Si Ta Si Ta Ta Si Ta Ta Si Ta Si Ta Ta Si Ta Ta Si Ta Si Ta Ta Si Ta Ta Si Ta Si Ta Ta Si Ta Ta Si Ta Si Ta Ta Si Ta Ta Si Ta Si Ta", "substrate_atoms": 96, "positions_from_the_learned_potential_A": [[-2.02, 7.71, 6.6], [-2.68, 6.15, 7.05], [-0.15, 2.15, 6.91], [-4.43, 5.84, 6.88], [3.33, 5.06, 8.25], [2.58, 3.21, 8.3], [0.01, 10.46, 8.35], [0.55, 3.25, 8.46], [-4.63, 5.97, 9.88], [-0.01, 7.75, 9.98], [-2.59, 5.9, 10.02], [-1.87, 7.81, 10.05], [0.73, 3.08, 11.48], [0.0, 4.99, 11.57], [2.59, 3.14, 11.58], [3.15, 4.91, 11.67], [-2.03, 7.63, 13.08], [-2.59, 5.86, 13.18], [0.0, 2.27, 13.18], [-4.45, 5.8, 13.27], [3.32, 5.08, 14.69], [2.6, 3.17, 14.78], [-0.0, 10.46, 14.79], [0.56, 3.25, 14.88], [-4.62, 5.97, 16.29], [-0.0, 7.74, 16.39], [-2.59, 5.89, 16.39], [-1.86, 7.8, 16.48], [0.73, 3.08, 17.9], [0.0, 4.99, 17.99], [2.59, 3.14, 18.0], [3.15, 4.91, 18.09], [-2.03, 7.63, 19.5], [-2.59, 5.86, 19.59], [0.0, 2.27, 19.59], [-4.45, 5.81, 19.71], [3.32, 5.08, 21.12], [2.59, 3.18, 21.19], [-0.0, 10.47, 21.21], [0.58, 3.25, 21.3], [-4.61, 5.97, 22.76], [-0.05, 7.74, 22.73], [-2.58, 5.91, 22.81], [-1.9, 7.8, 22.9], [0.59, 3.14, 24.37], [0.14, 5.12, 24.42], [2.53, 2.96, 24.55], [3.12, 4.83, 24.6], [-2.02, 2.27, 6.6], [2.5, 6.15, 7.05], [-0.15, 7.59, 6.91], [0.75, 5.84, 6.88], [-1.85, 5.06, 8.25], [-2.6, 3.21, 8.3], [0.01, 5.02, 8.35], [0.55, 8.69, 8.46], [0.55, 5.97, 9.88], [-0.01, 2.31, 9.98], [2.59, 5.9, 10.02], [-1.87, 2.37, 10.05], [0.73, 8.52, 11.48], [0.0, 10.43, 11.57], [-2.59, 3.14, 11.58], [-2.03, 4.91, 11.67], [-2.03, 2.19, 13.08], [2.59, 5.86, 13.18], [0.0, 7.71, 13.18], [0.73, 5.8, 13.27], [-1.86, 5.08, 14.69], [-2.59, 3.17, 14.78], [-0.0, 5.02, 14.79], [0.56, 8.69, 14.88], [0.56, 5.97, 16.29], [-0.0, 2.3, 16.39], [2.6, 5.89, 16.39], [-1.86, 2.36, 16.48], [0.73, 8.52, 17.9], [0.0, 10.43, 17.99], [-2.59, 3.14, 18.0], [-2.03, 4.91, 18.09], [-2.03, 2.19, 19.5], [2.6, 5.86, 19.6], [-0.01, 7.7, 19.57], [0.73, 5.8, 19.7], [-1.86, 5.08, 21.12], [-2.62, 3.19, 21.12], [0.0, 5.01, 21.19], [0.54, 8.7, 21.26], [0.58, 5.99, 22.69], [0.0, 2.32, 22.8], [2.62, 5.85, 22.86], [-1.85, 2.32, 22.73], [0.78, 8.55, 24.18], [0.01, 10.42, 24.45], [-2.52, 3.17, 24.19], [-1.9, 4.93, 24.57], [-3.34, 4.34, 38.2], [2.4, 5.07, 38.0], [-0.36, 5.63, 37.72], [-0.86, 8.74, 37.92], [-1.1, 3.11, 37.92], [-0.29, 0.63, 37.45], [-2.8, 6.75, 37.55], [1.81, 7.36, 36.91], [1.12, 3.32, 36.42], [0.58, 9.47, 35.85], [-1.93, 4.54, 35.68], [-1.14, 7.54, 35.61], [-1.11, 2.11, 35.5], [3.27, 5.05, 35.34], [0.57, 5.53, 35.11], [-4.04, 6.33, 34.75], [1.8, 7.62, 34.04], [2.38, 2.97, 33.7], [-0.3, 3.46, 33.42], [-1.09, 6.43, 33.28], [4.07, 6.43, 33.28], [-0.3, 9.4, 33.14], [-2.8, 4.44, 32.89], [1.81, 5.22, 32.48], [-4.02, 6.52, 31.82], [0.59, 7.3, 31.42], [-1.91, 2.33, 31.16], [-1.12, 5.3, 31.0], [4.08, 5.31, 31.05], [-1.92, 8.29, 30.92], [0.58, 3.33, 30.59], [1.17, 9.55, 30.27], [1.82, 5.43, 29.59], [-2.79, 6.19, 29.16], [-0.29, 1.24, 28.97], [-1.1, 4.18, 28.67], [-1.12, 9.67, 28.84], [-0.3, 7.18, 28.73], [2.45, 7.64, 28.32], [1.84, 3.03, 28.01], [-4.03, 4.31, 27.47], [0.66, 5.15, 27.04], [3.3, 5.52, 26.5], [-1.01, 3.02, 26.23], [-1.1, 8.51, 26.66], [-1.89, 6.04, 26.28], [0.69, 1.16, 26.46], [1.1, 7.47, 25.99]], "relaxed_positions_A": [[-2.02, 7.71, 6.6], [-2.68, 6.15, 7.05], [-0.15, 2.15, 6.91], [-4.43, 5.84, 6.88], [3.33, 5.06, 8.25], [2.58, 3.21, 8.3], [0.01, 10.46, 8.35], [0.55, 3.25, 8.46], [-4.63, 5.97, 9.88], [-0.01, 7.75, 9.98], [-2.59, 5.9, 10.02], [-1.87, 7.81, 10.05], [0.73, 3.08, 11.48], [0.0, 4.99, 11.57], [2.59, 3.14, 11.58], [3.15, 4.91, 11.67], [-2.03, 7.63, 13.08], [-2.59, 5.86, 13.18], [0.0, 2.27, 13.18], [-4.45, 5.8, 13.27], [3.32, 5.08, 14.69], [2.6, 3.17, 14.78], [-0.0, 10.46, 14.79], [0.56, 3.25, 14.88], [-4.62, 5.97, 16.29], [-0.0, 7.74, 16.39], [-2.59, 5.89, 16.39], [-1.86, 7.8, 16.48], [0.73, 3.08, 17.9], [0.0, 4.99, 17.99], [2.59, 3.14, 18.0], [3.15, 4.91, 18.09], [-2.03, 7.63, 19.5], [-2.59, 5.86, 19.6], [0.0, 2.27, 19.61], [-4.45, 5.81, 19.71], [3.32, 5.08, 21.12], [2.6, 3.19, 21.2], [-0.0, 10.47, 21.22], [0.58, 3.24, 21.3], [-4.61, 5.96, 22.77], [-0.05, 7.74, 22.74], [-2.58, 5.91, 22.82], [-1.9, 7.8, 22.9], [0.58, 3.14, 24.39], [0.13, 5.13, 24.44], [2.53, 2.98, 24.57], [3.11, 4.83, 24.6], [-2.02, 2.27, 6.6], [2.5, 6.15, 7.05], [-0.15, 7.59, 6.91], [0.75, 5.84, 6.88], [-1.85, 5.06, 8.25], [-2.6, 3.21, 8.3], [0.01, 5.02, 8.35], [0.55, 8.69, 8.46], [0.55, 5.97, 9.88], [-0.01, 2.31, 9.98], [2.59, 5.9, 10.02], [-1.87, 2.37, 10.05], [0.73, 8.52, 11.48], [0.0, 10.43, 11.57], [-2.59, 3.14, 11.58], [-2.03, 4.91, 11.67], [-2.03, 2.19, 13.08], [2.59, 5.86, 13.18], [0.0, 7.71, 13.18], [0.73, 5.8, 13.27], [-1.86, 5.08, 14.69], [-2.59, 3.17, 14.78], [-0.0, 5.02, 14.79], [0.56, 8.69, 14.88], [0.56, 5.97, 16.29], [-0.0, 2.3, 16.39], [2.6, 5.89, 16.39], [-1.86, 2.36, 16.48], [0.73, 8.52, 17.9], [0.0, 10.43, 17.99], [-2.59, 3.14, 18.0], [-2.03, 4.91, 18.09], [-2.03, 2.19, 19.5], [2.59, 5.86, 19.61], [-0.0, 7.7, 19.58], [0.73, 5.8, 19.69], [-1.86, 5.08, 21.12], [-2.62, 3.18, 21.14], [0.01, 5.01, 21.2], [0.54, 8.7, 21.27], [0.58, 5.99, 22.68], [0.0, 2.32, 22.82], [2.62, 5.84, 22.89], [-1.85, 2.32, 22.75], [0.8, 8.52, 24.19], [-0.01, 10.42, 24.48], [-2.52, 3.19, 24.22], [-1.94, 4.95, 24.6], [-3.33, 4.33, 38.27], [2.41, 5.06, 38.07], [-0.35, 5.62, 37.79], [-0.85, 8.73, 37.99], [-1.08, 3.1, 37.99], [-0.28, 0.62, 37.52], [-2.79, 6.74, 37.63], [1.82, 7.35, 36.98], [1.13, 3.31, 36.5], [0.59, 9.46, 35.92], [-1.92, 4.53, 35.75], [-1.13, 7.53, 35.69], [-1.1, 2.1, 35.58], [3.28, 5.04, 35.41], [0.58, 5.52, 35.18], [-4.03, 6.32, 34.82], [1.81, 7.62, 34.11], [2.39, 2.96, 33.77], [-0.29, 3.45, 33.49], [-1.08, 6.42, 33.36], [4.08, 6.42, 33.36], [-0.29, 9.39, 33.21], [-2.79, 4.43, 32.96], [1.82, 5.21, 32.56], [-4.01, 6.51, 31.9], [0.6, 7.29, 31.49], [-1.9, 2.33, 31.24], [-1.1, 5.27, 31.06], [4.09, 5.3, 31.12], [-1.89, 8.27, 30.98], [0.6, 3.3, 30.65], [1.16, 9.52, 30.31], [1.84, 5.4, 29.66], [-2.79, 6.19, 29.28], [-0.31, 1.23, 29.02], [-1.11, 4.17, 28.7], [-1.12, 9.64, 28.87], [-0.29, 7.18, 28.79], [2.43, 7.62, 28.38], [1.84, 3.0, 28.05], [-4.04, 4.26, 27.51], [0.68, 5.13, 27.1], [3.31, 5.52, 26.55], [-1.05, 2.95, 26.26], [-1.09, 8.5, 26.72], [-1.82, 6.06, 26.31], [0.67, 1.11, 26.52], [1.08, 7.44, 25.98]], "largest_force_eV_per_A": 0.018}, "run_times": ["structure search with the learned potential PET-MAD and D3 (144 atoms): 630 s on 16 vCPUs (Intel Xeon).", "r²SCAN+rVV10 potentials and edges of a bulk crystal in our DFT code (16 atoms): 10 s on 16 vCPUs (AMD EPYC).", "HSE06 band edges of a bulk crystal in our DFT code (16 atoms): 16 s on 16 vCPUs (AMD EPYC).", "r²SCAN+rVV10 relaxation of a slab in our DFT code, 7 runs (48 to 144 atoms): 35 to 435 s each on 16 vCPUs (AMD EPYC, Intel Xeon).", "r²SCAN+rVV10 single point of a slab in our DFT code, 7 runs (48 to 144 atoms): 33 to 289 s each on 16 vCPUs (AMD EPYC, Intel Xeon)."]}